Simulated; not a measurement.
{"formula": "Na3Gd2(BO3)3", "space_group": "Amm2", "property": "effective masses", "method": {"name": "r²SCAN without spin–orbit coupling or phonons, as the bare bands' conductivity masses, averaged over each edge's carriers at 300 K", "program": "The DFT code and BoltzTraP2 26.3.1", "known_error": "We have no test on magnets, whose masses depend strongly on the functional."}, "notes": ["A carrier's mass is the harmonic mean over directions.", "The distance to the next band is the least at one k-point, among the states within 0.1 eV of the edge.", "Spin–orbit coupling on its heavy atoms can change the masses markedly.", "The moments are held in their order, which a real crystal may have lost at 300 K. Another order, even of nearly the same energy, can halve or double a heavy mass.", "The remaining notes are on the crystal's structure and ground state.", "The gap in r²SCAN is typically 20 to 30% too narrow, by our tests.", "r²SCAN can choose the wrong magnetic order, or give one to a crystal that really has none."], "values": {"electron_mass_mₑ": 1.5, "electron_masses_by_direction_mₑ": {"along c": 1.4, "along a": 1.4, "along b": 1.8}, "electron_density_of_states_mass_mₑ": 1.1, "effective_density_of_conduction_states_at_300_K_per_cm3": 3e+19, "conduction_bottom_at": "Γ", "distance_to_the_next_conduction_band_of_its_spin_eV": 0.11, "hole_mass_mₑ": 2.8, "hole_masses_by_direction_mₑ": {"along a": 1.4, "along c": 3.9, "along b": 7.3}, "hole_density_of_states_mass_mₑ": 3.2, "effective_density_of_valence_states_at_300_K_per_cm3": 1.5e+20, "valence_top_at": "Γ", "distance_to_the_next_valence_band_of_its_spin_eV": 0.21}, "structure": {"cell": {"a": 5.076, "b": 11.06, "c": 6.892}, "sites": [["Na", "2a", 0, 0, 0], ["Na", "2a", 0, 0, 0.4402], ["Na", "2b", 0.5, 0, 0.689], ["Gd", "4e", 0.5, 0.2107, 0.3239], ["B", "2b", 0.5, 0, 0.1021], ["B", "4d", 0, 0.2213, 0.6473], ["O", "2b", 0.5, 0, 0.3035], ["O", "4d", 0, 0.1651, 0.2263], ["O", "4e", 0.5, 0.1077, 1.0055], ["O", "8f", 0.2365, 0.163, 0.6152]], "relaxed_in": "r²SCAN", "starting_structure": "a guess, made by putting other elements into another crystal's structure, and relaxing or resizing it with learned potentials"}, "ground_state": {"method": "r²SCAN", "program": "dft", "energy_above_hull_meV_per_atom": 3, "magnetic_order": "antiferromagnetic"}, "run_times": {"this_property": ["r²SCAN single point with band energies, 5 runs (17 atoms, 192 k-points, spin-polarised): from 19 s (bands at 86 k-points) to 96 s (bands at 320 k-points) on 16 vCPUs, summing to 4.8 min.", "BoltzTraP2, band interpolation and Boltzmann transport (17 atoms, 20 bands, 357 irreducible k-points): 11 s on 4 vCPUs (AMD EPYC).", "Together these used 78 vCPU-minutes."]}}